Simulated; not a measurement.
{"title": "Ordered monolayers of R–SH (R = 11-hydroxyundecyl) on bare AlN(10-10)", "method": "Plane-wave PAW DFT in VASP 6.6.1, at 0 K with no vibrations. rev-vdW-DF2 relaxed the structures, and r²SCAN+rVV10, optB88-vdW and BEEF-vdW are single points on those. The three vdW-DFs use VASP's recommended PAW datasets at 500 eV, and r²SCAN+rVV10 harder ones at 600 eV. The single points have real-space projectors, a dipole correction and on a metal a finer mesh of k-points than the relaxations. Smearing is Gaussian, of 0.15 eV on a metal and otherwise 0.03, and energies are extrapolated to none. At each density, rigid molecules with extended chains were packed from random starts, the learned potential PET-MAD-S with D3 relaxed and varied the best of those, and DFT relaxed the lowest few. The free molecule is the lowest of up to four conformers, with its chain extended. A second search on the potential began from the lowest arrangements of the heads and their protons that it had found with ethyl tails.", "known_errors": "This kind of calculation missed our marks against measured monolayers, each of which was compared at its measured density, or else at the one with the lowest energy per molecule. For 33 layers the change of work function was off by 0.5 to 0.6 eV (69 to 87%, by the functional), mostly too negative, which is about as poor as guessing one value. Only 8 of those were measured from a clean face, and there rev-vdW-DF2 was off by 0.4 eV (56%). The tilts of 22 were off by 23° (109%), mostly too large. The thicknesses of 13 were off by 18%, and the densities of 18 by 19%, both mostly too small. The energies are unchecked. A second, harder search of 55 random layers found a packing over 0.1 eV lower for 3 of them, by up to 0.3 eV (16%). It moved their changes of work function, which depend strongly on the packing, by about 0.14 eV (12%) on average, and by up to 1.6 eV. Finer k-points moved 16 layers' energies by at most 0.02 eV (0.3% on average). The layer is a perfect crystal with at most three molecules in its cell, on a flat face. So small a cell can space the heads unevenly, which overstates a layer's crowding. A real layer has disordered chains, domains and pinholes, and may rebuild the face, as thiolates do on Cu, Ag and Au by binding adatoms. The search started from the stated form of the head, with acidic protons free to move, so another form may be lower. No barrier to forming the layer, or to its falling apart, was calculated. The energies leave out the entropy that a gas loses on binding, and any solvent, so they don't by themselves say which density forms. ", "face": {"name": "bare AlN(10-10)", "made": "The slab was cut from the bulk crystal, with 4 bilayers and a bare, relaxed back. The lowest 2 are held. It keeps the lattice constants of r²SCAN+rVV10, and was relaxed again in each layer's own cell."}, "molecule": {"formula": "C₁₁H₂₄OS", "smiles": "SCCCCCCCCCCCO", "R": "11-hydroxyundecyl"}, "equation": "R–SH → RS* + H*", "notation": "* marks what is on the face, and a negative energy is downhill from the clean face and the gas. The H* is on one of the face's anions. A tilt is from the face's normal, and the thickness runs from the clean face's highest atom to each molecule's highest, both other than H, and is averaged over the cell's molecules. The change of work function is that of the vacuum level over the face, against that under the slab. It leaves out band bending.", "layers": [{"molecules_per_nm²": 4.32, "area_per_molecule_Å²": 23.2, "molecules_in_the_cell": 2, "k_points": "2×3", "energy_of_the_equation_per_molecule_eV": {"rev-vdW-DF2": -3.92, "r²SCAN+rVV10": -4.1, "optB88-vdW": -4.36, "BEEF-vdW": -3.49}, "energy_per_area_in_rev-vdW-DF2_eV_per_nm²": -16.9, "change_of_work_function_eV": {"rev-vdW-DF2": -0.38, "r²SCAN+rVV10": -0.33, "optB88-vdW": -0.36, "BEEF-vdW": -0.24}, "tilt_of_each_tail_degrees": [40, 40], "thickness_Å": 13.5, "gauche_bonds_within_the_cell's_tails": 0, "each_molecule's_bonds_to_the_face_Å": ["S–Al 2.25", "S–Al 2.44, S–Al 2.48"], "packings_relaxed_with_the_potential": 441, "DFT's_other_packings_above_it_eV_per_molecule": [0.03, 0.23]}, {"molecules_per_nm²": 3.24, "area_per_molecule_Å²": 30.9, "molecules_in_the_cell": 1, "k_points": "3×4", "energy_of_the_equation_per_molecule_eV": {"rev-vdW-DF2": -3.89, "r²SCAN+rVV10": -4.04, "optB88-vdW": -4.29, "BEEF-vdW": -3.56}, "energy_per_area_in_rev-vdW-DF2_eV_per_nm²": -12.6, "change_of_work_function_eV": {"rev-vdW-DF2": -1.72, "r²SCAN+rVV10": -1.7, "optB88-vdW": -1.71, "BEEF-vdW": -1.61}, "tilt_of_each_tail_degrees": [53], "thickness_Å": 10.8, "gauche_bonds_within_the_cell's_tails": 0, "each_molecule's_bonds_to_the_face_Å": ["S–Al 2.39, S–Al 2.58"], "packings_relaxed_with_the_potential": 215, "DFT's_other_packings_above_it_eV_per_molecule": [0.02, 0.15]}, {"molecules_per_nm²": 2.59, "area_per_molecule_Å²": 38.6, "molecules_in_the_cell": 2, "k_points": "2×2", "energy_of_the_equation_per_molecule_eV": {"rev-vdW-DF2": -3.92, "r²SCAN+rVV10": -4.09, "optB88-vdW": -4.32, "BEEF-vdW": -3.56}, "energy_per_area_in_rev-vdW-DF2_eV_per_nm²": -10.2, "change_of_work_function_eV": {"rev-vdW-DF2": -0.97, "r²SCAN+rVV10": -0.95, "optB88-vdW": -0.97, "BEEF-vdW": -0.89}, "tilt_of_each_tail_degrees": [63, 62], "thickness_Å": 8.9, "gauche_bonds_within_the_cell's_tails": 0, "each_molecule's_bonds_to_the_face_Å": ["S–Al 2.35, S–Al 2.67", "S–Al 2.46, S–Al 2.48"], "packings_relaxed_with_the_potential": 454, "DFT's_other_packings_above_it_eV_per_molecule": [0.15, 0.22]}], "between_the_densities": {"molecules_per_nm²_with_the_lowest_energy_per_molecule": {"rev-vdW-DF2": 2.59, "r²SCAN+rVV10": 4.32, "optB88-vdW": 4.32, "BEEF-vdW": 3.24}, "one_density_is_within_0.05_eV_of_the_lowest_in_every_method": true, "energy_of_each_added_molecule_eV": {"from 2.59 to 3.24 per nm²": {"rev-vdW-DF2": -3.8, "r²SCAN+rVV10": -3.8, "optB88-vdW": -4.2, "BEEF-vdW": -3.6}, "from 3.24 to 4.32 per nm²": {"rev-vdW-DF2": -4.0, "r²SCAN+rVV10": -4.3, "optB88-vdW": -4.6, "BEEF-vdW": -3.3}}, "note": "An added molecule's energy is a small difference between two layers, which magnifies their errors several times."}, "structure_of_one_layer": {"molecules_per_nm²": 4.32, "cell_Å": [[-7.818, 1.462, 0.0], [-0.395, -5.849, 0.0], [0.0, 0.0, 42.0]], "atoms_Å": ["Al -1.43 -0.61 1.20 held", "N -2.65 -4.92 1.00 held", "Al -1.56 -3.67 1.76 held", "N -2.45 -2.00 1.84 held", "Al -0.40 -5.83 3.68 held", "N -1.29 -4.17 3.64 held", "Al -0.20 -2.92 4.51 held", "N -1.09 -1.24 4.53 held", "Al -6.85 -3.65 6.34", "N -7.73 -1.97 6.32", "Al -1.58 -3.64 7.18", "N -2.48 -1.96 7.24", "Al -7.87 1.44 9.03", "N -1.28 -4.18 8.93", "Al -0.34 -2.87 9.90", "N -3.81 -2.75 9.92", "Al -6.91 -3.54 1.20 held", "N -7.73 -1.99 1.00 held", "Al -6.64 -0.75 1.76 held", "N -7.53 0.93 1.84 held", "Al -5.49 -2.90 3.68 held", "N -6.37 -1.24 3.64 held", "Al -5.28 0.00 4.51 held", "N -6.57 -4.17 4.53 held", "Al -4.12 -2.18 6.35", "N -5.01 -0.50 6.36", "Al -6.66 -0.73 7.26", "N -7.53 0.94 7.23", "Al -5.49 -2.90 9.06", "N -6.39 -1.25 9.13", "Al -5.27 0.02 9.99", "N -1.10 -1.23 9.90", "Al -4.17 -2.07 1.20 held", "N -4.99 -0.53 1.00 held", "Al -3.90 0.72 1.76 held", "N -5.19 -3.46 1.84 held", "Al -2.75 -1.44 3.68 held", "N -3.64 0.22 3.64 held", "Al -2.94 -4.38 4.51 held", "N -3.83 -2.71 4.53 held", "Al -1.37 -0.72 6.35", "N -2.67 -4.90 6.32", "Al -4.30 -5.11 7.26", "N -5.20 -3.43 7.27", "Al -2.70 -1.43 9.07", "N -3.62 0.23 9.09", "Al -2.83 -4.39 9.95", "N -6.58 -4.17 9.90", "S -5.09 -6.16 12.14", "C -6.69 -5.90 13.01", "C -6.63 -4.76 14.03", "C -7.90 -4.68 14.87", "C -7.87 -3.58 15.93", "C -9.11 -3.57 16.82", "C -9.04 -2.51 17.92", "C -10.28 -2.43 18.81", "C -10.13 -1.35 19.88", "C -11.33 -1.16 20.81", "C -11.09 0.05 21.72", "C -12.20 0.39 22.70", "O -12.00 1.67 23.31", "H -7.50 -5.70 12.28", "H -6.93 -6.85 13.51", "H -6.46 -3.80 13.50", "H -5.75 -4.91 14.69", "H -8.77 -4.52 14.20", "H -8.07 -5.66 15.37", "H -6.97 -3.71 16.56", "H -7.76 -2.60 15.44", "H -9.25 -4.57 17.28", "H -10.01 -3.40 16.20", "H -8.87 -1.52 17.46", "H -8.15 -2.70 18.55", "H -10.46 -3.42 19.29", "H -11.17 -2.23 18.19", "H -9.23 -1.57 20.49", "H -9.92 -0.39 19.38", "H -11.49 -2.07 21.42", "H -12.24 -1.00 20.21", "H -10.92 0.94 21.09", "H -10.16 -0.11 22.30", "H -12.29 -0.40 23.48", "H -13.18 0.44 22.18", "H -11.04 1.84 23.37", "S -1.31 -4.08 11.83", "C -1.81 -2.76 13.00", "C -3.04 -3.06 13.86", "C -3.11 -2.02 14.98", "C -4.38 -2.04 15.83", "C -4.32 -0.98 16.93", "C -5.57 -0.87 17.80", "C -5.45 0.23 18.86", "C -6.68 0.35 19.76", "C -6.56 1.46 20.81", "C -7.82 1.54 21.68", "C -7.76 2.60 22.76", "O -9.05 2.64 23.42", "H -0.94 -2.63 13.66", "H -1.94 -1.82 12.43", "H -2.98 -4.08 14.27", "H -3.95 -3.02 13.24", "H -2.23 -2.15 15.64", "H -3.00 -1.01 14.53", "H -5.26 -1.86 15.19", "H -4.52 -3.04 16.28", "H -4.13 0.01 16.46", "H -3.44 -1.17 17.57", "H -5.75 -1.85 18.30", "H -6.45 -0.69 17.17", "H -5.27 1.20 18.35", "H -4.55 0.05 19.48", "H -7.58 0.53 19.14", "H -6.85 -0.62 20.27", "H -6.39 2.43 20.31", "H -5.68 1.28 21.45", "H -8.00 0.56 22.16", "H -8.70 1.74 21.04", "H -7.55 3.60 22.31", "H -6.97 2.37 23.48", "H -9.01 3.28 24.15", "H -3.97 -2.40 10.88", "H -6.78 -3.88 10.88"]}, "run_times": ["rev-vdW-DF2 relaxation of a molecule in VASP, with the learned potential PET-MAD-S choosing the steps, 4 runs (37 atoms): 345 to 493 s each on 32 vCPUs (AMD EPYC, Intel Xeon).", "single points of a molecule in VASP, in rev-vdW-DF2, optB88-vdW, BEEF-vdW (37 atoms): 361 s on 32 vCPUs (AMD EPYC).", "single points of a molecule in VASP, in r²SCAN+rVV10 (37 atoms): 386 s on 32 vCPUs (Intel Xeon).", "search over packings with the learned potential PET-MAD-S and D3, 12 runs (66 to 154 atoms): 294 to 2,495 s each on 32 vCPUs (AMD EPYC, Intel Xeon).", "rev-vdW-DF2 relaxation in VASP, with the learned potential PET-MAD-S choosing the steps, 12 runs (69 to 154 atoms): 271 to 1,671 s each on 32 vCPUs (AMD EPYC, Intel Xeon).", "rev-vdW-DF2 relaxation in VASP, with the learned potential PET-MAD-S choosing the steps, 6 runs (32 to 48 atoms): 236 to 612 s each on 16 vCPUs (AMD EPYC, Intel Xeon).", "single points in VASP, in rev-vdW-DF2, optB88-vdW, BEEF-vdW, 4 runs (69 to 154 atoms): 384 to 935 s each on 32 vCPUs (AMD EPYC).", "single points in VASP, in r²SCAN+rVV10, 6 runs (32 to 154 atoms): 394 to 3,242 s each on 32 vCPUs (AMD EPYC, Intel Xeon).", "single points in VASP, in rev-vdW-DF2, with spin, 3 runs (69 to 154 atoms): 273 to 930 s each on 32 vCPUs (AMD EPYC, Intel Xeon).", "single points in VASP, in rev-vdW-DF2, optB88-vdW, BEEF-vdW, 2 runs (32 to 48 atoms): 610 to 623 s each on 16 vCPUs (AMD EPYC).", "search over packings with the learned potential PET-MAD-S and D3, 6 runs (41 to 69 atoms): 119 to 521 s each on 16 vCPUs (AMD EPYC, Intel Xeon)."]}